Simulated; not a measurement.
{"property": "cleavage with guests", "host": "Mo", "host_structure": "bcc", "plane": "(1 0 0)", "guest": "Cr on Mo sites", "coverage": "2.52 per nm², which is 1 in 4 of the plane's own cells", "series": ["The cleavage of bcc Mo on (1 0 0), with guests on Mo sites, 1 in 4 cells", "The cleavage of bcc Mo on (1 0 0), with Cr on Mo sites"], "definition": "The guests lie in an ordered sheet at the cut. The work of separation is the energy to part the crystal at a cut, per unit area, and so is the sum of the two new faces' energies. The rigid one moves the two sides apart with no atom relaxed, and the traction is its slope with the opening. The relaxed work's change for each guest is the guest's energy on the new face less that in the crystal, which is the segregation energy in Rice and Wang's theory of embrittlement. A negative one weakens the crystal. The number of guests is fixed, as in a fast fracture, and every cell is neutral. The relaxed work takes them from their lowest form in the crystal to their lowest on a face, and the rigid one parts the crystal as it has relaxed around them. The rigid values are those of one cut. The cut one layer further along, or one that leaves the guests on the other half, can be weaker. Other defects of the same atoms in the crystal, such as an interstitial guest beside a vacancy, weren't searched, and may be lower. The z axis is the plane's normal, so a slab's upper face is (1 0 0).", "method": "r²SCAN in VASP 6.6.1 (a patched build), on 40 sites that are 15.8 Å thick, in a cell of 6.30 × 6.30 Å, with about 12.5 Å of vacuum once they're apart. The learned potential PET-MAD ranked the plane's cuts, of which r²SCAN's lowest was taken, and searched the clean faces for a reconstruction in this cell. It then relaxed the guest from the faces' outermost Mo sites, and from each sort of Mo site in the crystal, in 22 relaxations. r²SCAN relaxed the lowest forms, and every value and structure here is DFT's. In the crystal the plane's lattice and the cell's lean were held, and its height relaxed on the coarser mesh, so the traction at no opening isn't quite zero. The guest started from 10.5 and 3.5 μB, which VASP spreads over all its valence electrons, so that its d shell gets under half. In the guest's relaxations, the host's own atoms were given moments only on a face whose clean form has some. Proposed forms in which a layer peels off, or a whole dense plane of a clean face slides onto other sites, were left out, since in a metastable crystal they begin another phase. The slab's middle, with 8 of its atoms, was held as in the crystal. The rest was relaxed on 18 k-points, and the energy is on 49 k-points, with Methfessel–Paxton smearing of 0.16 eV and, where its faces differ, a dipole correction. A relaxation had that only if the slab has a gap and its two vacuum levels differ by over 1 eV. The closed cell has the same points in the plane, and its cut was opened by lengthening its third vector, with fewer points along that as it opens, which can move the curve's tail by up to 3% of the work. All values are from plane waves to 600 eV and the PAW datasets Mo_sv_GW and Cr_sv_GW. Stresses were corrected for the basis's Pulay stress. Moments, parallel on each face, were tried on any d elements among the atoms that lose bonds. A magnetic state is given if it's over 4 meV lower, so where moments are just setting in, a traction can be too high by a few per cent of the peak. PBEsol, RPBE and r²SCAN+rVV10 repeated the key energies, and the traction at r²SCAN's peak, as single points on its structures, strained to their own lattices, but for r²SCAN+rVV10, which is on r²SCAN's. The other functionals had the starting moments of r²SCAN's magnetic states, and tried no others. Bader's charges are from critic2. Neighbours are listed out to 3.33 Å, or to 1.22 times the nearest one's distance if that is more, and gaps are those on the k-mesh. There is no spin–orbit coupling, zero-point motion or temperature.", "known_errors": "On the cases calculated so far, the main method missed its check against published measurements, most of them taken from abstracts or at second hand: against solutes' measured enthalpies of segregation to elements' surfaces, the sign was right in 63 of 69. The size was off by 85% (0.33 eV) at the median of 30, and typically 1.7 times the measured one, and the order was right in 87% of the pairs whose measurements differ by over 30%. In a few tests, a finer k-mesh, a thicker slab or single points in a second code, our DFT code, moved a guest's change in the relaxed work by about 0.01 eV, or under 1% of its cell's work. A harder search of 9 random cases moved none by over 0.01 eV. Those forms are included, but a face, or a guest on a site, may have a lower one too. The changes in the rigid work and the traction depend far more on the guest's form, and on how it lies to the cut: with N in AlN, two equally low forms give the first as 0.0 and −1.0 eV. ", "doubts": ["Some of these results are doubtful; see the notes after them."], "change_in_the_relaxed_work_eV_per_guest": {"r2SCAN": -0.98, "PBEsol": -0.27, "RPBE": -0.49, "r2SCAN+rVV10": -1.0}, "agreement_on_that_change": "The methods agree on the sign. They span 0.73 eV, or 107% of their mean size.", "change_in_the_relaxed_work_percent": {"r2SCAN": -5.8, "PBEsol": -1.5, "RPBE": -3.3, "r2SCAN+rVV10": -5.4}, "change_in_the_rigid_work_eV_per_guest": {"r2SCAN": -1.33, "PBEsol": -0.5, "RPBE": -0.77, "r2SCAN+rVV10": -1.35}, "change_in_the_peak_traction_percent": {"r2SCAN": -6.1, "PBEsol": -0.2, "RPBE": -3.1, "r2SCAN+rVV10": -5.9}, "agreement_on_the_traction's_change": "A method is within 1.5 percentage points of zero, so the sign is unsure. The methods span 5.9 percentage points, or 154% of their mean size.", "relaxed_work_of_separation_J_per_m2": {"with_guests": {"r2SCAN": 6.41, "PBEsol": 6.97, "RPBE": 5.76, "r2SCAN+rVV10": 7.08}, "clean": {"r2SCAN": 6.81, "PBEsol": 7.08, "RPBE": 5.96, "r2SCAN+rVV10": 7.48}}, "peak_traction_GPa": {"with_guests": {"r2SCAN": 40.3, "PBEsol": 42.1, "RPBE": 36.0, "r2SCAN+rVV10": 42.0}, "clean": {"r2SCAN": 42.9, "PBEsol": 42.2, "RPBE": 37.1, "r2SCAN+rVV10": 44.6}}, "cut": {"bonds_broken_in_the_cell": "16 Mo–Mo of 2.73 Å, 8 Mo–Mo of 3.15 Å", "outermost_atoms": "4 Mo on both faces", "gap_between_its_atomic_planes_ang": 1.58}, "perfect_crystal_r2SCAN": {"space_group": "Im-3m (229)", "conventional_cell_to_which_the_indices_refer": {"a_ang": 3.151}, "atoms": [{"element": "Mo", "neighbours_ang": "8 Mo at 2.729, 6 Mo at 3.151", "bader_charge_e": 0.0}]}, "guest_in_the_crystal_r2SCAN": {"distance_from_the_cut's_middle_ang": 0.78, "neighbours_ang": "8 Mo at 2.714, 2 Mo at 3.114, 4 Mo at 3.151", "bader_charge_e": 0.25, "moment_muB": 1.31, "expansion_along_the_normal_ang": -0.04, "starts_on_the_coarser_mesh": [{"start": "one of the search's, from 10.5 μB on the guest", "ended": "as the one given"}, {"start": "one of the search's, from 3.5 μB on the guest", "energy_eV": 0.0}], "structure": {"cell_ang": [[6.303, 0.0, 0.0], [0.0, 6.303, 0.0], [0.0, 0.0, 15.719]], "atoms_ang": ["Mo 1.581 -1.581 0.774", "Mo 3.151 -3.151 2.328", "Mo 4.727 -4.727 3.922", "Mo 6.303 -6.303 5.497", "Mo 7.879 -7.879 7.074", "Mo 9.454 -9.454 8.654", "Mo 11.030 -11.030 10.225", "Mo 12.606 -12.606 11.798", "Mo 14.187 -14.187 13.373", "Mo 1.581 1.581 0.774", "Mo 3.151 0.000 2.347", "Mo 4.727 -1.576 3.922", "Mo 6.303 -3.151 5.499", "Mo 7.879 -4.727 7.074", "Mo 9.454 -6.303 8.648", "Mo 11.030 -7.879 10.225", "Mo 12.606 -9.454 11.800", "Mo 14.187 -11.024 13.373", "Mo 15.757 -12.606 14.933", "Mo 4.722 -1.581 0.774", "Mo 6.303 -3.151 2.347", "Mo 7.879 -4.727 3.922", "Mo 9.454 -6.303 5.499", "Mo 11.029 -7.879 7.074", "Mo 12.606 -9.454 8.648", "Mo 14.182 -11.030 10.225", "Mo 15.757 -12.606 11.800", "Mo 17.327 -14.187 13.373", "Mo 18.908 -15.757 14.933", "Mo 4.722 1.581 0.774", "Mo 6.303 0.000 2.349", "Mo 7.879 -1.576 3.922", "Mo 9.454 -3.151 5.493", "Mo 11.029 -4.727 7.074", "Mo 12.606 -6.303 8.650", "Mo 14.182 -7.879 10.225", "Mo 15.757 -9.454 11.819", "Mo 17.327 -11.024 13.373", "Mo 18.908 -12.606 14.933", "Cr 15.757 -15.757 14.933"]}}, "guest_on_a_face_r2SCAN": {"face": "upper", "height_over_the_host's_outermost_atom_ang": 0.17, "neighbours_ang": "4 Mo at 2.732, 2 Mo at 3.109, 1 Mo at 3.133, 2 Mo at 3.206", "bader_charge_e": 0.3, "moment_muB": 3.3, "work_function_eV": {"upper_face": 3.73, "lower_face": 3.98}, "moment_muB_per_cell": 4.15, "starts_on_the_coarser_mesh": [{"start": "one of the search's, from 10.5 μB on the guest", "ended": "as the one given"}, {"start": "one of the search's, from 3.5 μB on the guest", "energy_eV": 0.0, "ended": "before it had converged"}], "structure": {"cell_ang": [[6.303, 0.0, 0.0], [0.0, 6.303, 0.0], [0.0, 0.0, 26.7]], "atoms_ang": ["Mo 1.746 -1.404 6.364", "Mo 3.139 -3.165 7.796", "Mo 4.729 -4.727 9.407", "Mo 6.301 -6.306 10.969", "Mo 7.879 -7.879 12.553", "Mo 9.454 -9.454 14.128", "Mo 11.030 -11.030 15.719", "Mo 12.606 -12.606 17.256", "Mo 14.165 -14.162 18.894", "Mo 1.400 1.400 6.364", "Mo 3.159 0.007 7.797", "Mo 4.723 -1.580 9.408", "Mo 6.301 -3.153 10.962", "Mo 7.879 -4.727 12.553", "Mo 9.454 -6.303 14.128", "Mo 11.030 -7.879 15.717", "Mo 12.607 -9.449 17.255", "Mo 14.167 -11.045 18.899", "Mo 15.770 -12.549 20.246", "Mo 4.553 -1.750 6.366", "Mo 6.310 -3.144 7.797", "Mo 7.875 -4.732 9.406", "Mo 9.453 -6.305 10.962", "Mo 11.030 -7.879 12.553", "Mo 12.606 -9.454 14.128", "Mo 14.187 -11.025 15.723", "Mo 15.762 -12.605 17.255", "Mo 17.352 -14.163 18.889", "Mo 18.965 -15.744 20.246", "Mo 4.899 1.745 6.364", "Mo 6.292 -0.011 7.800", "Mo 7.879 -1.575 9.407", "Mo 9.451 -3.155 10.959", "Mo 11.030 -4.727 12.553", "Mo 12.606 -6.303 14.128", "Mo 14.182 -7.879 15.719", "Mo 15.759 -9.453 17.307", "Mo 17.353 -11.046 18.894", "Mo 18.847 -12.668 20.266", "Cr 15.766 -15.749 20.440"]}}, "clean_slab_r2SCAN": {"work_function_eV": 3.97, "largest_move_from_the_crystal's_sites_ang": 0.27, "gain_over_the_plane's_own_cell_by_reconstructing_J_per_m2": 0.15}, "rigid_opening_with_guests_r2SCAN": {"columns": ["opening_ang", "energy_J_per_m2", "traction_GPa", "largest_moment_muB"], "rows": ["0 | 0.0 | 0.16 | 1.31", "0.25 | 0.409 | 28.9 | 2.13", "0.45 | 1.094 | 38.0 | 2.53", "0.65 | 1.884 | 40.3 | 2.76", "0.9 | 2.865 | 37.5 | 2.94", "1.4 | 4.461 | 26.2 | 3.11", "apart | 7.035 | – | 3.26"]}, "rigid_opening_clean_r2SCAN": {"columns": ["opening_ang", "energy_J_per_m2", "traction_GPa", "largest_moment_muB"], "rows": ["0 | 0.0 | -0.46 | –", "0.25 | 0.418 | 31.0 | –", "0.45 | 1.153 | 40.9 | –", "0.65 | 2.0 | 42.9 | –", "0.9 | 3.052 | 40.6 | –", "1.4 | 4.792 | 29.3 | –", "2.2 | 6.391 | 12.4 | 0.62", "apart | 7.573 | – | 0.74"]}, "notes_on_the_results": {"doubts": ["From either of two starts, a single point for PBEsol's value kept under half the moments of the state that it repeats, so it may be another magnetic state's.", "From either of two starts, a single point for RPBE's value kept under half the moments of the state that it repeats, so it may be another magnetic state's.", "r²SCAN gave the host's atoms at the faces moments of up to 1.18 μB, though the crystal isn't a magnet. It tends to overstate metals' magnetism."]}, "run_times": ["r²SCAN relaxation of the crystal, in VASP (1 atoms): 178 s on 16 vCPUs (AMD EPYC).", "a search of cuts and their faces on the learned potential PET-MAD (10 atoms): 68 s on 16 vCPUs (Intel Xeon).", "r²SCAN relaxation of a slab, in VASP (10 atoms): 504 s on 16 vCPUs (AMD EPYC).", "r²SCAN trial of moments, in VASP (10 atoms): 2,384 s on 16 vCPUs (AMD EPYC).", "r²SCAN relaxation of a slab, from a shake, in VASP (10 atoms): 1,091 s on 16 vCPUs (AMD EPYC).", "a search of faces in a wider cell on the learned potential PET-MAD (40 atoms): 252 s on 16 vCPUs (Intel Xeon).", "r²SCAN relaxation of a slab, in VASP, 4 runs (40 atoms): 1,081 to 25,405 s each on 32 vCPUs (AMD EPYC, Intel Xeon).", "r²SCAN trial of moments, in VASP (40 atoms): 6,161 s on 32 vCPUs (AMD EPYC).", "r²SCAN relaxation of a slab, from a shake, in VASP (40 atoms): 6,433 s on 32 vCPUs (AMD EPYC).", "a search of a guest's sites on the learned potential PET-MAD (40 atoms): 110 s on 16 vCPUs (AMD EPYC).", "r²SCAN single point of the closed cell, in VASP, 3 runs (40 atoms): 1,000 to 4,912 s each on 32 vCPUs (AMD EPYC).", "r²SCAN single point of a slab, in VASP, 4 runs (40 atoms): 3,921 to 10,382 s each on 32 vCPUs (AMD EPYC, Intel Xeon).", "r²SCAN single point of a partly opened cut, in VASP, 11 runs (40 atoms): 1,356 to 16,424 s each on 32 vCPUs (AMD EPYC, Intel Xeon).", "PBEsol relaxation of the crystal, in VASP (1 atoms): 78 s on 16 vCPUs (AMD EPYC).", "PBEsol single point of the closed cell, in VASP, 3 runs (40 atoms): 855 to 3,694 s each on 32 vCPUs (AMD EPYC, Intel Xeon).", "PBEsol single point of a slab, in VASP, 6 runs (40 atoms): 1,994 to 10,942 s each on 32 vCPUs (AMD EPYC, Intel Xeon).", "PBEsol single point of a partly opened cut, in VASP, 3 runs (40 atoms): 907 to 8,216 s each on 32 vCPUs (AMD EPYC, Intel Xeon).", "RPBE relaxation of the crystal, in VASP (1 atoms): 36 s on 16 vCPUs (AMD EPYC).", "RPBE single point of the closed cell, in VASP, 3 runs (40 atoms): 942 to 3,331 s each on 32 vCPUs (AMD EPYC, Intel Xeon).", "RPBE single point of a slab, in VASP, 6 runs (40 atoms): 1,734 to 8,077 s each on 32 vCPUs (AMD EPYC, Intel Xeon).", "RPBE single point of a partly opened cut, in VASP, 2 runs (40 atoms): 847 to 2,225 s each on 32 vCPUs (AMD EPYC).", "r²SCAN+rVV10 single point of the closed cell, in VASP, 2 runs (40 atoms): 1,224 to 3,920 s each on 32 vCPUs (AMD EPYC).", "r²SCAN+rVV10 single point of a slab, in VASP, 4 runs (40 atoms): 1,966 to 8,080 s each on 32 vCPUs (AMD EPYC).", "r²SCAN+rVV10 single point of a partly opened cut, in VASP, 2 runs (40 atoms): 1,623 to 4,081 s each on 32 vCPUs (AMD EPYC).", "r²SCAN relaxation of the crystal with its guest, in VASP, 2 runs (40 atoms): 6,190 to 7,259 s each on 32 vCPUs (AMD EPYC).", "a single point, in VASP, with no result as it passed its time limit: 36,004 s on 32 vCPUs (AMD EPYC)."]}